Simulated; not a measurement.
{"series": "Cu at the Σ3 (111)[1-10] symmetric tilt boundary of fcc metals", "what_changes": "the host", "about": "These values are gathered from the members' own records, and the series may have further members that aren't given here. A pair of members is compared in the methods that have both. The methods disagree on it if two put it in opposite orders, each by more than any stated margin, and it's otherwise too close to tell if one is within that margin. Signs are counted likewise. A percentage is null where the mean size is within the margin. Agreement between methods doesn't show that they're right.", "quantities": [{"quantity": "segregation energy, in eV: the guest's lowest form at the boundary less its lowest in the bulk, so negative where it's bound", "methods_and_checks": ["r²SCAN relaxations, from a learned potential's search, with the other methods as single points on those structures, scaled to their own lattices. They're at 0 K, with one guest in a small periodic cell. In our tests on 14 cases in metals, twice the area moved the lowest segregation energy by 0.04 eV on average (6% of the mean size, and at most 0.20 eV), and the change in the work of separation by 0.05 eV on average (5% of the mean size, and at most 0.39 eV). Harder searches on other potentials found a form over 0.05 eV lower, in the bulk or at the boundary, in none of 40 random cases, and on the faces in 1 of 40. This sort missed its lab check, of segregation energies in metals. Differences between guests' enthalpies in one metal were off by 0.43 eV, or 139% of their measured size. The median of three of our higher-energy boundaries stood for a polycrystal. Ours is the lowest site's energy at 0 K, while a measurement is made hot, and averages over many sites."], "members": [{"member": "Al", "r²SCAN": 0.01, "PBEsol": 0.01, "RPBE": 0.01}, {"member": "Rh", "r²SCAN": -0.11, "PBEsol": -0.11, "RPBE": -0.09}, {"member": "Ir", "r²SCAN": -0.22, "PBEsol": -0.22, "RPBE": -0.2}], "agreement": {"margin": 0.05, "all methods": {"on_each_member's_sign": {"agree": 2, "disagree": 0, "too_close_to_tell": 1}, "on_each_pair's_order": {"agree": 3, "disagree": 0}}, "PBEsol against r²SCAN": {"on_each_member's_sign": {"agree": 2, "disagree": 0, "too_close_to_tell": 1}, "on_each_pair's_order": {"agree": 3, "disagree": 0}, "mean_difference": 0.0, "mean_absolute_difference_as_percent_of_the_mean_size": 0.0, "mean_absolute_difference_in_changes_between_members_as_percent_of_their_mean_size": 0.0}, "RPBE against r²SCAN": {"on_each_member's_sign": {"agree": 2, "disagree": 0, "too_close_to_tell": 1}, "on_each_pair's_order": {"agree": 3, "disagree": 0}, "mean_difference": 0.0133, "mean_absolute_difference_as_percent_of_the_mean_size": 11.8, "mean_absolute_difference_in_changes_between_members_as_percent_of_their_mean_size": 8.7}}}, {"quantity": "change in the ideal work of separation, in eV for each guest, when the boundary is parted into two free faces, with the guest in its lowest form on or just under either face", "methods_and_checks": ["r²SCAN relaxations, from a learned potential's search, with the other methods as single points on those structures, scaled to their own lattices. They're at 0 K, with one guest in a small periodic cell. In our tests on 14 cases in metals, twice the area moved the lowest segregation energy by 0.04 eV on average (6% of the mean size, and at most 0.20 eV), and the change in the work of separation by 0.05 eV on average (5% of the mean size, and at most 0.39 eV). Harder searches on other potentials found a form over 0.05 eV lower, in the bulk or at the boundary, in none of 40 random cases, and on the faces in 1 of 40. This sort passed its lab check, of the sign of a guest's effect on cohesion in metals. Most of those measurements are loose, and the size of the change is unchecked."], "members": [{"member": "Al", "r²SCAN": 0.03, "PBEsol": 0.01, "RPBE": 0.0}, {"member": "Rh", "note": "In r²SCAN, on the faces, the cell without the guest is magnetic, which may be an artefact.", "r²SCAN": -0.26, "PBEsol": -0.29, "RPBE": -0.27}, {"member": "Ir", "r²SCAN": -0.11, "PBEsol": -0.16, "RPBE": -0.17}], "agreement": {"margin": 0.05, "all methods": {"on_each_member's_sign": {"agree": 2, "disagree": 0, "too_close_to_tell": 1}, "on_each_pair's_order": {"agree": 3, "disagree": 0}}, "PBEsol against r²SCAN": {"on_each_member's_sign": {"agree": 2, "disagree": 0, "too_close_to_tell": 1}, "on_each_pair's_order": {"agree": 3, "disagree": 0}, "mean_difference": -0.0333, "mean_absolute_difference_as_percent_of_the_mean_size": 25.0, "mean_absolute_difference_in_changes_between_members_as_percent_of_their_mean_size": 10.3}, "RPBE against r²SCAN": {"on_each_member's_sign": {"agree": 2, "disagree": 0, "too_close_to_tell": 1}, "on_each_pair's_order": {"agree": 3, "disagree": 0}, "mean_difference": -0.0333, "mean_absolute_difference_as_percent_of_the_mean_size": 25.0, "mean_absolute_difference_in_changes_between_members_as_percent_of_their_mean_size": 17.2}}}]}